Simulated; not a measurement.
{"formula": "TlScP2S6", "space_group": "Fdd2", "property": "band gap", "method": {"name": "HSE06, without phonons or spin–orbit coupling, but for the values that name the coupling", "program": "dft", "known_error": "In our tests on 150 semiconductors to which it gave 1 to 4 eV, HSE06 missed the measured gap by 0.3 eV on average, and was up to about 1 eV too narrow in ionic ones."}, "notes": ["HSE06's band edges were sought on its k-mesh, at points where the ground state's bands lie at or near their edges, and where its own levels pointed to a narrower gap. So a place that symmetry doesn't fix is usually taken from those bands, and is only rough.", "The change that spin–orbit coupling makes to the gap is from HSE06 made self-consistent with it.", "Coordinates of k are in the reciprocal axes of the conventional cell."], "structure": {"cell": {"a": 9.099, "b": 10.906, "c": 22.124}, "sites": [["Tl", "8a", 0, 0, 0], ["Sc", "8a", 0, 0, 0.3419], ["P", "16b", 0.1003, 0.4379, 0.6792], ["S", "16b", 0.0147, 0.2365, 0.3605], ["S", "16b", 0.032, 0.2634, 0.6659], ["S", "16b", 0.0523, 0.2145, 0.511]], "relaxed_in": "r²SCAN+rVV10", "starting_structure": "a guess, made by putting other elements into another crystal's structure, and relaxing or resizing it with learned potentials"}, "values": {"band_gap_eV": 3.28, "gap_type": "indirect, but nearly direct", "valence_top_at": "near k = (0.48, 0.37, 0.99)", "conduction_bottom_at": "near k = (0.65, 0, 0)", "least_direct_gap_eV": 3.31, "least_direct_gap_at": "near k = (0.44, 0.57, 0.01)", "band_gap_with_spin_orbit_eV": 3.26, "gap_type_with_spin_orbit": "indirect", "least_direct_gap_with_spin_orbit_eV": 3.29}, "ground_state": {"method": "r²SCAN+rVV10", "program": "dft", "energy_above_hull_meV_per_atom": 2, "band_gap_eV": 2.59, "band_gap_with_spin_orbit_eV": 2.58, "magnetic_order": "none"}, "run_times": {"this_property": ["HSE06 single point with band energies (20 atoms, 25 k-points, bands at 8 k-points): 62 s on 32 vCPUs (Intel Xeon).", "HSE06 single point with band energies (20 atoms, 9 k-points, bands at 2 k-points): 23 s on 16 vCPUs (Intel Xeon).", "HSE06+SOC single point with band energies (20 atoms, 9 k-points, bands at 2 k-points): 2.1 min on 32 vCPUs (Intel Xeon).", "Together these used 1.8 vCPU-hours."]}}